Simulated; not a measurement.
{"series": "Paramagnetic pairs with Al on a site of Mg in rock-salt MgO, at the charge +1", "what_changes": "its partner (a small v is a vacancy)", "about": "These values are gathered from the members' own records, and the series may have further members that aren't given here. A pair of members is compared in the methods that have both. The methods disagree on it if two put it in opposite orders, each by more than any stated margin, and it's otherwise too close to tell if one is within that margin. Signs are counted likewise. A percentage is null where the mean size is within the margin. Agreement between methods doesn't show that they're right.", "quantities": [{"quantity": "the principal hyperfine coupling of ²⁵Mg, for the shell and along the axis where it's largest in HSE06, in MHz", "methods_and_checks": ["These are calculated by DFT in VASP, in HSE06, a dielectric-dependent PBE0, r²SCAN and PBEsol, all at HSE06's static structure, with no spin–orbit coupling. Even in the hybrids, a small isotropic part can be off by tens of per cent or more for that reason, as each record's tests on radicals show. Each cell has one k-point. For the same spin density a coupling goes as 1/S. Against measured couplings, HSE06's median error in size was 7% for nuclei other than transition-metal guests' own, which passed our check, and 39% for those, which missed it: d³ and d⁵ ions were too small, and the d⁷ and d⁸ ions of Co, Ni and Cu too large."], "members": [{"member": "B_Mg, S = 1/2", "HSE06": -4.29, "DD-PBE0": -3.67, "r²SCAN": -4.4, "PBEsol": -7.24}, {"member": "H_i, S = 1/2", "note": "never the lowest charge", "HSE06": 3.82, "DD-PBE0": 4.08, "r²SCAN": 3.36, "PBEsol": 2.35}, {"member": "Li_Mg, S = 1/2", "HSE06": 6.89, "DD-PBE0": 7.09, "r²SCAN": 4.13, "PBEsol": 2.68}, {"member": "N_O, S = 1/2", "HSE06": -2.91, "DD-PBE0": -3.32, "r²SCAN": -2.32, "PBEsol": -1.76}, {"member": "Sc_Mg, S = 1/2", "HSE06": -4.5, "DD-PBE0": -2.88, "r²SCAN": -6.65, "PBEsol": -10.4}, {"member": "Ti_Mg, S = 1", "note": "the PAW file's error in its metal's a is large", "HSE06": 0.55, "DD-PBE0": 0.57, "r²SCAN": 0.51, "PBEsol": -0.13}, {"member": "v_Mg, S = 1", "HSE06": 3.22, "DD-PBE0": 2.98, "r²SCAN": 2.61, "PBEsol": 1.66}], "agreement": {"margin": 1.0, "all methods": {"on_each_member's_sign": {"agree": 6, "disagree": 0, "too_close_to_tell": 1}, "on_each_pair's_order": {"agree": 16, "disagree": 0, "too_close_to_tell": 5}}, "DD-PBE0 against HSE06": {"on_each_member's_sign": {"agree": 6, "disagree": 0, "too_close_to_tell": 1}, "on_each_pair's_order": {"agree": 17, "disagree": 0, "too_close_to_tell": 4}, "mean_difference": 0.296, "mean_absolute_difference_as_percent_of_the_mean_size": 12.9, "mean_absolute_difference_in_changes_between_members_as_percent_of_their_mean_size": 14.2}, "r²SCAN against HSE06": {"on_each_member's_sign": {"agree": 6, "disagree": 0, "too_close_to_tell": 1}, "on_each_pair's_order": {"agree": 18, "disagree": 0, "too_close_to_tell": 3}, "mean_difference": -0.791, "mean_absolute_difference_as_percent_of_the_mean_size": 25.7, "mean_absolute_difference_in_changes_between_members_as_percent_of_their_mean_size": 26.1}, "PBEsol against HSE06": {"on_each_member's_sign": {"agree": 6, "disagree": 0, "too_close_to_tell": 1}, "on_each_pair's_order": {"agree": 18, "disagree": 0, "too_close_to_tell": 3}, "mean_difference": -2.23, "mean_absolute_difference_as_percent_of_the_mean_size": 68.4, "mean_absolute_difference_in_changes_between_members_as_percent_of_their_mean_size": 52.5}}}, {"quantity": "the principal hyperfine coupling of ¹⁷O, for the shell and along the axis where it's largest in HSE06, in MHz", "methods_and_checks": ["These are calculated by DFT in VASP, in HSE06, a dielectric-dependent PBE0, r²SCAN and PBEsol, all at HSE06's static structure, with no spin–orbit coupling. Even in the hybrids, a small isotropic part can be off by tens of per cent or more for that reason, as each record's tests on radicals show. Each cell has one k-point. For the same spin density a coupling goes as 1/S. Against measured couplings, HSE06's median error in size was 7% for nuclei other than transition-metal guests' own, which passed our check, and 39% for those, which missed it: d³ and d⁵ ions were too small, and the d⁷ and d⁸ ions of Co, Ni and Cu too large."], "members": [{"member": "B_Mg, S = 1/2", "HSE06": -77.0, "DD-PBE0": -75.2, "r²SCAN": -83.2, "PBEsol": -83.4}, {"member": "H_i, S = 1/2", "note": "never the lowest charge", "HSE06": -132.0, "DD-PBE0": -135.0, "r²SCAN": -138.0, "PBEsol": -125.0}, {"member": "Li_Mg, S = 1/2", "HSE06": -239.0, "DD-PBE0": -275.0, "r²SCAN": -183.0, "PBEsol": -112.0}, {"member": "N_O, S = 1/2", "HSE06": -26.3, "DD-PBE0": -25.9, "r²SCAN": -30.7, "PBEsol": -28.2}, {"member": "Sc_Mg, S = 1/2", "HSE06": -19.1, "DD-PBE0": -16.0, "r²SCAN": -29.1, "PBEsol": -32.6}, {"member": "Ti_Mg, S = 1", "note": "the PAW file's error in its metal's a is large", "HSE06": 3.84, "DD-PBE0": 3.6, "r²SCAN": 0.76, "PBEsol": 2.98}, {"member": "v_Mg, S = 1", "HSE06": -142.0, "DD-PBE0": -152.0, "r²SCAN": -135.0, "PBEsol": -82.1}], "agreement": {"margin": 1.0, "all methods": {"on_each_member's_sign": {"agree": 6, "disagree": 0, "too_close_to_tell": 1}, "on_each_pair's_order": {"agree": 17, "disagree": 4}}, "DD-PBE0 against HSE06": {"on_each_member's_sign": {"agree": 7, "disagree": 0}, "on_each_pair's_order": {"agree": 21, "disagree": 0}, "mean_difference": -6.28, "mean_absolute_difference_as_percent_of_the_mean_size": 8.5, "mean_absolute_difference_in_changes_between_members_as_percent_of_their_mean_size": 13.4}, "r²SCAN against HSE06": {"on_each_member's_sign": {"agree": 6, "disagree": 0, "too_close_to_tell": 1}, "on_each_pair's_order": {"agree": 20, "disagree": 1}, "mean_difference": 4.76, "mean_absolute_difference_as_percent_of_the_mean_size": 14.5, "mean_absolute_difference_in_changes_between_members_as_percent_of_their_mean_size": 21.0}, "PBEsol against HSE06": {"on_each_member's_sign": {"agree": 7, "disagree": 0}, "on_each_pair's_order": {"agree": 17, "disagree": 4}, "mean_difference": 24.5, "mean_absolute_difference_as_percent_of_the_mean_size": 33.9, "mean_absolute_difference_in_changes_between_members_as_percent_of_their_mean_size": 52.1}}}]}